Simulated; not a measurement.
{"material": "P-3m1 MgCl₂(0001) on P6₃/mmc MoS₂(0001)", "family": "junctions of semiconductors and insulators", "design": {"substrate": "MoS2", "film": "MgCl2", "fit": 1}, "method": "One abrupt interface between two stoichiometric slabs in vacuum, at 0 K, with the film strained to the substrate. Indices are on the axes of each space group's standard setting. Each crystal was relaxed beforehand in r²SCAN+rVV10 in VASP. The learned potential PET-MAD ranked its faces and endings, and with D3 chose the arrangement, and but for magnetic metals and some other magnets set the film's thinning and inner displacements and each slab's far face, which DFT holds as they are. r²SCAN+rVV10 in our DFT code (PAW, 480 eV, dipole correction) relaxed up to 6 Å on each side of the interface, and the same atoms of each slab alone, for up to three pairs of endings. The values are those of the pair with the highest work of separation less the cost of its two cuts, which is the potential's less what the bare slabs gain in DFT. Band edges are those of the unstrained bulk crystals in HSE06, plus any spin–orbit shift from r²SCAN in VASP, lined up by the atoms' potentials in each slab's middle, and followed to the interface along any field there.", "check_against_measurements": {"summary": "The valence offsets were compared with published measurements on 103 pairs, whatever face was measured, and the conduction offsets on 40, many of them derived from measured gaps. They were 0.91 and 0.93 eV off (root mean square). Half of the valence offsets were within 0.38 eV, but 19 missed by over 1 eV, and the worst by 3.9 eV. Sorted afterwards, those with a face that is said to be made neutral by a partly filled plane, or with a warning of a field, did no better than predicting no change, and those with a gap of over 6 eV were about 1.2 eV off. The work and the dipole are unchecked. About a fifth of the library was added after this comparison: most of its magnets, ordered alloys and semimetals, every crystal of over 24 atoms, and those with Pr, Nd or a noble gas.", "properties": {"valence offset": {"bar": "missed, with a mean error in a change of 0.92 eV, against a bar of 0.35 and 1.76 for predicting no change", "least_change_taken_as_resolved": "0.95 eV"}, "conduction offset": {"bar": "missed, with a mean error in a change of 0.70 eV, against a bar of 0.35 and 1.42 for predicting no change", "least_change_taken_as_resolved": "0.95 eV"}}}, "warnings": ["Nothing tests how far the two crystals would react in time, or whether this interface could be grown. Other faces, endings or oxygen contents can give very different values."], "substrate": {"formula": "MoS2", "space_group": "P6_3/mmc", "lattice_lengths_A": [3.175, 3.175, 12.402], "face": "(0001)", "cells_in_the_ending": 1, "outer_planes_before_relaxing": "S, Mo at 1.6 Å", "on_the_relaxed_bare_face": "each element's outermost atom lies at a depth of 0.0 Å for S and 1.6 Å for Mo", "hse06_gap_eV": 1.45, "r2scan_rvv10_gap_without_spin_orbit_coupling_eV": 1.01, "spin_orbit_coupling_included": true, "bare_ionisation_energy_eV": 5.73, "bare_electron_affinity_eV": 4.29}, "film": {"formula": "MgCl2", "space_group": "P-3m1", "lattice_lengths_A": [3.615, 3.615, 5.845], "face": "(0001)", "cells_in_the_ending": 1, "outer_planes_before_relaxing": "Cl, Mg at 1.4 Å, Cl at 2.7 Å", "on_the_relaxed_bare_face": "each element's outermost atom lies at a depth of 0.0 Å for Cl and 1.4 Å for Mg", "note": "The lattice lengths are the unstrained crystal's, and the bare levels the strained film's.", "hse06_gap_eV": 7.0, "r2scan_rvv10_gap_without_spin_orbit_coupling_eV": 6.38, "spin_orbit_coupling_included": false, "bare_ionisation_energy_eV": 8.96, "bare_electron_affinity_eV": 1.96}, "fit": "3 cells of MgCl₂(0001) on 4 of MoS₂(0001), with [01-10] along [11-20], in 34.9 Å² and 84 atoms; the film is strained by +1.4% and +1.4% in the plane and −0.8% along its normal", "values": {"valence_offset_eV": -3.28, "conduction_offset_eV": 2.28, "work_of_separation_J_per_m2": 0.22, "shortest_distance_across_A": 3.53, "interface_dipole_eV": -0.05, "alignment": "straddling (type I), with the lower conduction edge in MoS₂ and the higher valence edge in MoS₂"}, "standard_errors": {}, "definitions": {"valence_offset_eV": "The film's valence edge less the substrate's.", "conduction_offset_eV": "The film's conduction edge less the substrate's.", "work_of_separation_J_per_m2": "The energy to part the interface into two relaxed slabs, with the film still strained.", "shortest_distance_across_A": "The shortest distance between an atom of the substrate and one of the film.", "interface_dipole_eV": "How far joining raises the film's levels against the substrate's, from where a common vacuum level puts them."}, "search": ["the learned potential PET-MAD, with D3's dispersion, relaxed 32 placings, and has a work of separation of 0.25 J/m² for this one", "MoS₂ ends, before relaxing and in one cell of its face, in S, Mo at 1.6 Å", "MgCl₂ ends, before relaxing and in one cell of its face, in Cl, Mg at 1.4 Å, Cl at 2.7 Å"], "other_endings": [], "bonding": "shortest distance across 3.53 Å (Cl–S, the film's atom first); contacts within 1.17 times their covalent radii and 0.7 Å of both atoms' shortest: none", "structure": {"cell_A": [[6.35, 0.0, 0.0], [-3.175, 5.499, 0.0], [0.0, 0.0, 60.48]], "symbols": "S Mo S S Mo S S Mo S S Mo S S Mo S S Mo S S Mo S S Mo S S Mo S S Mo S S Mo S S Mo S S Mo S S Mo S S Mo S S Mo S Cl Mg Cl Cl Mg Cl Cl Mg Cl Cl Mg Cl Cl Mg Cl Cl Mg Cl Cl Mg Cl Cl Mg Cl Cl Mg Cl Cl Mg Cl Cl Mg Cl Cl Mg Cl", "substrate_atoms": 48, "positions_from_the_learned_potential_A": [[1.59, 0.92, 7.71], [-0.0, 1.83, 9.26], [1.59, 0.92, 10.82], [-0.0, 1.83, 13.87], [1.59, 0.92, 15.43], [-0.0, 1.83, 16.98], [1.59, 0.92, 20.07], [-0.0, 1.83, 21.63], [1.59, 0.92, 23.18], [-0.0, 1.83, 26.23], [1.59, 0.92, 27.78], [-0.0, 1.83, 29.34], [-0.0, 3.67, 7.71], [-1.59, 4.58, 9.26], [-0.0, 3.67, 10.82], [-1.59, 4.58, 13.87], [-0.0, 3.67, 15.43], [-1.59, 4.58, 16.98], [-0.0, 3.67, 20.07], [-1.59, 4.58, 21.63], [-0.0, 3.67, 23.18], [-1.58, 4.58, 26.23], [0.0, 3.66, 27.78], [-1.58, 4.59, 29.34], [4.76, 0.92, 7.71], [3.17, 1.83, 9.26], [4.76, 0.92, 10.82], [3.17, 1.83, 13.87], [4.76, 0.92, 15.43], [3.17, 1.83, 16.98], [4.76, 0.92, 20.07], [3.17, 1.83, 21.63], [4.76, 0.92, 23.18], [3.18, 1.83, 26.23], [4.76, 0.91, 27.78], [3.18, 1.83, 29.34], [3.17, 3.67, 7.71], [1.59, 4.58, 9.26], [3.17, 3.67, 10.82], [1.59, 4.58, 13.87], [3.17, 3.67, 15.43], [1.59, 4.58, 16.98], [3.17, 3.67, 20.07], [1.59, 4.58, 21.63], [3.17, 3.67, 23.18], [1.59, 4.58, 26.23], [3.18, 3.66, 27.78], [1.59, 4.58, 29.34], [-3.13, 5.48, 52.77], [-1.02, 5.48, 51.41], [-2.07, 3.64, 50.07], [-3.13, 5.48, 46.98], [-1.01, 5.48, 45.63], [-2.07, 3.64, 44.28], [-3.13, 5.48, 41.18], [-1.01, 5.48, 39.83], [-2.07, 3.64, 38.48], [-3.13, 5.48, 35.4], [-1.02, 5.48, 34.07], [-2.08, 3.64, 32.71], [3.22, 1.81, 52.77], [-1.02, 1.81, 51.41], [1.1, 5.48, 50.07], [3.22, 1.81, 46.98], [-1.01, 1.81, 45.63], [1.11, 5.48, 44.28], [3.22, 1.81, 41.18], [-1.01, 1.81, 39.83], [1.11, 5.48, 38.48], [3.22, 1.82, 35.41], [-1.02, 1.82, 34.07], [1.1, 5.49, 32.71], [0.05, 3.64, 52.77], [2.16, 3.64, 51.41], [1.1, 1.81, 50.07], [0.05, 3.64, 46.98], [2.16, 3.64, 45.63], [1.11, 1.81, 44.28], [0.05, 3.64, 41.18], [2.16, 3.64, 39.83], [1.11, 1.81, 38.48], [0.04, 3.65, 35.41], [2.16, 3.65, 34.07], [1.11, 1.81, 32.71]], "relaxed_positions_A": [[1.59, 0.92, 7.71], [-0.0, 1.83, 9.26], [1.59, 0.92, 10.82], [0.0, 1.83, 13.87], [1.59, 0.92, 15.43], [0.0, 1.83, 16.98], [1.59, 0.92, 20.07], [0.0, 1.83, 21.63], [1.59, 0.92, 23.18], [-0.0, 1.83, 26.24], [1.59, 0.92, 27.8], [-0.0, 1.83, 29.35], [-0.0, 3.67, 7.71], [-1.59, 4.58, 9.26], [-0.0, 3.67, 10.82], [-1.59, 4.58, 13.87], [0.0, 3.67, 15.43], [-1.59, 4.58, 16.98], [0.0, 3.67, 20.07], [-1.59, 4.58, 21.63], [0.0, 3.67, 23.18], [-1.58, 4.58, 26.24], [0.0, 3.67, 27.8], [-1.58, 4.59, 29.35], [4.76, 0.92, 7.71], [3.17, 1.83, 9.26], [4.76, 0.92, 10.82], [3.17, 1.83, 13.87], [4.76, 0.92, 15.43], [3.17, 1.83, 16.98], [4.76, 0.92, 20.07], [3.17, 1.83, 21.63], [4.76, 0.92, 23.18], [3.18, 1.83, 26.24], [4.76, 0.91, 27.8], [3.18, 1.83, 29.36], [3.17, 3.67, 7.71], [1.59, 4.58, 9.26], [3.17, 3.67, 10.82], [1.59, 4.58, 13.87], [3.17, 3.67, 15.43], [1.59, 4.58, 16.98], [3.17, 3.67, 20.07], [1.59, 4.58, 21.63], [3.17, 3.67, 23.18], [1.59, 4.58, 26.24], [3.18, 3.67, 27.8], [1.59, 4.58, 29.35], [-3.13, 5.48, 52.79], [-1.02, 5.48, 51.43], [-2.07, 3.64, 50.08], [-3.13, 5.48, 47.0], [-1.01, 5.48, 45.65], [-2.07, 3.65, 44.3], [-3.13, 5.48, 41.2], [-1.01, 5.48, 39.85], [-2.07, 3.65, 38.5], [-3.13, 5.48, 35.42], [-1.02, 5.48, 34.07], [-2.08, 3.64, 32.72], [3.22, 1.81, 52.79], [-1.02, 1.81, 51.43], [1.1, 5.48, 50.08], [3.22, 1.81, 47.0], [-1.01, 1.81, 45.65], [1.1, 5.48, 44.3], [3.22, 1.81, 41.2], [-1.01, 1.81, 39.85], [1.1, 5.48, 38.5], [3.22, 1.82, 35.43], [-1.02, 1.82, 34.07], [1.1, 5.49, 32.72], [0.04, 3.65, 52.79], [2.16, 3.64, 51.43], [1.1, 1.81, 50.08], [0.04, 3.65, 47.0], [2.16, 3.65, 45.65], [1.1, 1.81, 44.3], [0.04, 3.65, 41.2], [2.16, 3.65, 39.85], [1.1, 1.81, 38.5], [0.04, 3.65, 35.42], [2.16, 3.65, 34.07], [1.11, 1.81, 32.72]], "largest_force_eV_per_A": 0.015}, "run_times": ["structure search with the learned potential PET-MAD and D3 (84 atoms): 82 s on 16 vCPUs (AMD EPYC).", "r²SCAN+rVV10 potentials and edges of a bulk crystal in our DFT code, 2 runs (3 to 6 atoms): 4 to 5 s each on 16 vCPUs (AMD EPYC, Intel Xeon).", "HSE06 band edges of a bulk crystal in our DFT code, 2 runs (3 to 6 atoms): 5 to 6 s each on 16 vCPUs (AMD EPYC).", "r²SCAN+rVV10 relaxation of a slab in our DFT code, 3 runs (36 to 84 atoms): 21 to 109 s each on 16 vCPUs (AMD EPYC).", "r²SCAN+rVV10 single point of a slab in our DFT code, 3 runs (36 to 84 atoms): 26 to 72 s each on 16 vCPUs (AMD EPYC, Intel Xeon)."]}